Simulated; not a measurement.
{"material": "F-43m CdTe(110) on Fm-3m Rb₂Se(110)", "family": "junctions of semiconductors and insulators", "design": {"substrate": "Rb2Se", "film": "CdTe", "fit": 1}, "method": "One abrupt interface between two stoichiometric slabs in vacuum, at 0 K, with the film strained to the substrate. Indices are on the axes of each space group's standard setting. Each crystal was relaxed beforehand in r²SCAN+rVV10 in VASP. The learned potential PET-MAD ranked its faces and endings, and with D3 chose the arrangement, and but for magnetic metals and some other magnets set the film's thinning and inner displacements and each slab's far face, which DFT holds as they are. r²SCAN+rVV10 in our DFT code (PAW, 480 eV, dipole correction) relaxed up to 6 Å on each side of the interface, and the same atoms of each slab alone, for up to three pairs of endings. The values are those of the pair with the highest work of separation less the cost of its two cuts, which is the potential's less what the bare slabs gain in DFT. Band edges are those of the unstrained bulk crystals in HSE06, plus any spin–orbit shift from r²SCAN in VASP, lined up by the atoms' potentials in each slab's middle, and followed to the interface along any field there.", "check_against_measurements": {"summary": "The valence offsets were compared with published measurements on 103 pairs, whatever face was measured, and the conduction offsets on 40, many of them derived from measured gaps. They were 0.91 and 0.93 eV off (root mean square). Half of the valence offsets were within 0.38 eV, but 19 missed by over 1 eV, and the worst by 3.9 eV. Sorted afterwards, those with a face that is said to be made neutral by a partly filled plane, or with a warning of a field, did no better than predicting no change, and those with a gap of over 6 eV were about 1.2 eV off. The work and the dipole are unchecked. About a fifth of the library was added after this comparison: most of its magnets, ordered alloys and semimetals, every crystal of over 24 atoms, and those with Pr, Nd or a noble gas.", "properties": {"valence offset": {"bar": "missed, with a mean error in a change of 0.92 eV, against a bar of 0.35 and 1.76 for predicting no change", "least_change_taken_as_resolved": "0.95 eV"}, "conduction offset": {"bar": "missed, with a mean error in a change of 0.70 eV, against a bar of 0.35 and 1.42 for predicting no change", "least_change_taken_as_resolved": "0.95 eV"}}}, "known_limit": "Our DFT code often warns that a k-mesh, which is shifted off Γ, lacks the crystal's symmetry. For 107 bulk crystals with that warning, the HSE06 gaps were within 0.1 eV of VASP's. Its effect on the slabs is untested.", "warnings": ["Nothing tests how far the two crystals would react in time, or whether this interface could be grown. Other faces, endings or oxygen contents can give very different values."], "substrate": {"formula": "Rb2Se", "space_group": "Fm-3m", "lattice_lengths_A": [7.993, 7.993, 7.993], "face": "(110)", "cells_in_the_ending": 1, "outer_planes_before_relaxing": "Rb₂Se, Rb₂Se at 2.8 Å", "on_the_relaxed_bare_face": "each element's outermost atom lies at a depth of 0.0 Å for Rb and 0.2 Å for Se", "hse06_gap_eV": 2.63, "r2scan_rvv10_gap_without_spin_orbit_coupling_eV": 2.12, "spin_orbit_coupling_included": true, "bare_ionisation_energy_eV": 4.11, "bare_electron_affinity_eV": 1.48}, "film": {"formula": "CdTe", "space_group": "F-43m", "lattice_lengths_A": [6.527, 6.527, 6.527], "face": "(110)", "cells_in_the_ending": 1, "outer_planes_before_relaxing": "CdTe, CdTe at 2.3 Å", "on_the_relaxed_bare_face": "each element's outermost atom lies at a depth of 0.0 Å for Te and 0.8 Å for Cd", "note": "The lattice lengths are the unstrained crystal's, and the bare levels the strained film's.", "hse06_gap_eV": 1.29, "r2scan_rvv10_gap_without_spin_orbit_coupling_eV": 1.17, "spin_orbit_coupling_included": true, "bare_ionisation_energy_eV": 5.44, "bare_electron_affinity_eV": 4.15}, "fit": "3 cells of CdTe(110) on 2 of Rb₂Se(110), with [1-1-2] along [001], in 90.3 Å² and 102 atoms; the film is strained by +0.0% and +0.0% in the plane and +0.2% along its normal", "values": {"valence_offset_eV": 0.66, "conduction_offset_eV": -0.68, "work_of_separation_J_per_m2": 0.48, "shortest_distance_across_A": 2.62, "interface_dipole_eV": 2.0, "alignment": "straddling (type I), with the lower conduction edge in CdTe and the higher valence edge in CdTe"}, "standard_errors": {}, "definitions": {"valence_offset_eV": "The film's valence edge less the substrate's.", "conduction_offset_eV": "The film's conduction edge less the substrate's.", "work_of_separation_J_per_m2": "The energy to part the interface into two relaxed slabs, with the film still strained.", "shortest_distance_across_A": "The shortest distance between an atom of the substrate and one of the film.", "interface_dipole_eV": "How far joining raises the film's levels against the substrate's, from where a common vacuum level puts them."}, "search": ["the learned potential PET-MAD, with D3's dispersion, relaxed 32 placings, and has a work of separation of 0.54 J/m² for this one", "Rb₂Se ends, before relaxing and in one cell of its face, in Rb₂Se, Rb₂Se at 2.8 Å", "CdTe ends, before relaxing and in one cell of its face, in CdTe, CdTe at 2.3 Å"], "other_endings": [], "bonding": "shortest distance across 2.62 Å (Cd–Se, the film's atom first); contacts within 1.17 times their covalent radii and 0.7 Å of both atoms' shortest: Cd–Se 2.2 per nm² at 2.62–2.65 Å, Te–Rb 7.7 per nm² at 3.42–3.94 Å, Cd–Rb 2.2 per nm² at 3.84–4.14 Å", "structure": {"cell_A": [[0.0, 7.993, 0.0], [-11.303, 0.0, 0.0], [0.0, 0.0, 53.76]], "symbols": "Rb Rb Se Rb Rb Se Rb Rb Se Rb Rb Se Rb Rb Se Rb Rb Se Rb Rb Se Rb Rb Se Rb Rb Se Rb Rb Se Rb Rb Se Rb Rb Se Rb Rb Se Rb Rb Se Cd Te Cd Te Cd Te Cd Te Cd Te Cd Te Cd Te Cd Te Cd Te Cd Te Cd Te Cd Te Cd Te Cd Te Cd Te Cd Te Cd Te Cd Te Cd Te Cd Te Cd Te Cd Te Cd Te Cd Te Cd Te Cd Te Cd Te Cd Te Cd Te Cd Te", "substrate_atoms": 42, "positions_from_the_learned_potential_A": [[-2.83, 1.88, 6.68], [-2.83, 6.1, 6.68], [-5.66, 7.99, 6.89], [-5.66, 5.97, 9.59], [-5.65, 2.02, 9.58], [-2.83, 4.0, 9.44], [-2.83, 2.0, 12.36], [-2.83, 5.99, 12.36], [-5.65, 0.0, 12.36], [-5.65, 5.99, 15.19], [-5.65, 2.0, 15.19], [-2.83, 4.0, 15.19], [-2.83, 2.0, 18.02], [-2.83, 5.99, 18.02], [-5.65, 0.0, 18.02], [-5.72, 5.73, 20.62], [-5.51, 1.89, 20.86], [-2.84, 3.96, 20.84], [-2.95, 2.08, 24.19], [-2.67, 6.1, 23.46], [-5.88, 7.45, 23.32], [-8.48, 1.88, 6.68], [-8.48, 6.1, 6.68], [-0.01, 7.99, 6.89], [-0.0, 5.97, 9.59], [-0.0, 2.02, 9.58], [-8.49, 4.0, 9.44], [-8.48, 2.0, 12.36], [-8.48, 5.99, 12.36], [0.0, 0.0, 12.36], [0.0, 5.99, 15.19], [0.0, 2.0, 15.19], [-8.48, 4.0, 15.19], [-8.48, 2.0, 18.02], [-8.48, 5.99, 18.02], [0.0, 0.0, 18.02], [-11.24, 6.03, 20.93], [-0.13, 2.1, 20.8], [-8.57, 3.99, 20.77], [-8.45, 1.35, 22.76], [-8.59, 5.4, 24.12], [-0.07, 0.28, 23.67], [-6.51, 3.66, 46.28], [-3.87, 3.39, 47.08], [-6.82, 7.22, 44.66], [-7.76, 1.9, 44.53], [-6.79, 3.28, 42.27], [-3.96, 3.28, 42.27], [-3.02, 4.61, 39.96], [-7.73, 1.94, 39.96], [-6.79, 3.28, 37.64], [-3.96, 3.28, 37.64], [-6.79, 7.27, 35.33], [-7.73, 1.94, 35.33], [-6.79, 3.28, 33.02], [-3.96, 3.28, 33.02], [-6.79, 7.27, 30.71], [-7.73, 1.94, 30.71], [-7.04, 3.42, 28.41], [-4.13, 3.2, 28.53], [-6.38, 7.82, 25.92], [-7.81, 2.24, 26.0], [-10.28, 6.32, 46.28], [-7.64, 6.06, 47.08], [-10.59, 1.89, 44.66], [-0.22, 4.56, 44.53], [-10.55, 5.94, 42.27], [-7.73, 5.94, 42.27], [-6.79, 7.27, 39.96], [-0.19, 4.61, 39.96], [-10.55, 5.94, 37.64], [-7.73, 5.94, 37.64], [-10.55, 1.94, 35.33], [-0.19, 4.61, 35.33], [-10.55, 5.94, 33.02], [-7.73, 5.94, 33.02], [-10.55, 1.94, 30.71], [-0.19, 4.61, 30.71], [-10.49, 5.74, 28.26], [-7.66, 6.15, 28.15], [-10.63, 1.55, 25.87], [-0.26, 4.35, 25.91], [-2.74, 0.99, 46.28], [-0.1, 0.73, 47.08], [-3.06, 4.55, 44.66], [-3.99, 7.23, 44.53], [-3.02, 0.61, 42.27], [-0.19, 0.61, 42.27], [-10.55, 1.94, 39.96], [-3.96, 7.27, 39.96], [-3.02, 0.61, 37.64], [-0.19, 0.61, 37.64], [-3.02, 4.61, 35.33], [-3.96, 7.27, 35.33], [-3.02, 0.61, 33.02], [-0.19, 0.61, 33.02], [-3.02, 4.61, 30.71], [-3.96, 7.27, 30.71], [-2.74, 0.76, 28.7], [-0.0, 0.5, 28.41], [-2.67, 4.99, 27.08], [-3.66, 7.45, 26.45]], "relaxed_positions_A": [[-2.83, 1.88, 6.68], [-2.83, 6.1, 6.68], [-5.66, 7.99, 6.89], [-5.66, 5.97, 9.59], [-5.65, 2.02, 9.58], [-2.83, 4.0, 9.44], [-2.83, 2.0, 12.36], [-2.83, 5.99, 12.36], [-5.65, 0.0, 12.36], [-5.65, 5.99, 15.19], [-5.65, 2.0, 15.19], [-2.83, 4.0, 15.19], [-2.83, 2.0, 18.02], [-2.83, 5.99, 18.02], [-5.65, 0.0, 18.02], [-5.73, 5.72, 20.61], [-5.52, 1.89, 20.86], [-2.83, 3.96, 20.86], [-2.95, 2.11, 24.18], [-2.68, 6.11, 23.45], [-5.9, 7.43, 23.32], [-8.48, 1.88, 6.68], [-8.48, 6.1, 6.68], [-0.01, 7.99, 6.89], [-0.0, 5.97, 9.59], [-0.0, 2.02, 9.58], [-8.49, 4.0, 9.44], [-8.48, 2.0, 12.36], [-8.48, 5.99, 12.36], [0.0, 0.0, 12.36], [0.0, 5.99, 15.19], [0.0, 2.0, 15.19], [-8.48, 4.0, 15.19], [-8.48, 2.0, 18.02], [-8.48, 5.99, 18.02], [0.0, 0.0, 18.02], [-11.24, 6.04, 20.92], [-0.13, 2.09, 20.79], [-8.56, 3.98, 20.76], [-8.45, 1.38, 22.79], [-8.61, 5.41, 24.1], [-0.06, 0.28, 23.7], [-6.5, 3.66, 46.3], [-3.86, 3.4, 47.11], [-6.81, 7.22, 44.68], [-7.74, 1.9, 44.56], [-6.77, 3.28, 42.29], [-3.95, 3.28, 42.29], [-3.0, 4.61, 39.98], [-7.71, 1.95, 39.98], [-6.77, 3.28, 37.67], [-3.95, 3.28, 37.67], [-6.77, 7.27, 35.36], [-7.71, 1.95, 35.36], [-6.77, 3.28, 33.04], [-3.95, 3.28, 33.04], [-6.77, 7.27, 30.73], [-7.71, 1.95, 30.73], [-7.03, 3.43, 28.44], [-4.12, 3.2, 28.56], [-6.37, 7.81, 25.9], [-7.8, 2.23, 26.04], [-10.26, 6.32, 46.3], [-7.62, 6.06, 47.11], [-10.58, 1.89, 44.68], [-0.21, 4.57, 44.56], [-10.54, 5.94, 42.29], [-7.71, 5.94, 42.29], [-6.77, 7.27, 39.98], [-0.18, 4.61, 39.98], [-10.54, 5.94, 37.67], [-7.71, 5.94, 37.67], [-10.54, 1.95, 35.36], [-0.18, 4.61, 35.36], [-10.54, 5.94, 33.04], [-7.71, 5.94, 33.04], [-10.54, 1.95, 30.73], [-0.18, 4.61, 30.73], [-10.48, 5.74, 28.28], [-7.65, 6.16, 28.18], [-10.64, 1.55, 25.88], [-0.25, 4.36, 25.97], [-2.73, 0.99, 46.3], [-0.09, 0.73, 47.11], [-3.04, 4.55, 44.68], [-3.97, 7.23, 44.56], [-3.0, 0.61, 42.29], [-0.18, 0.61, 42.29], [-10.54, 1.95, 39.98], [-3.95, 7.27, 39.98], [-3.0, 0.61, 37.67], [-0.18, 0.61, 37.67], [-3.0, 4.61, 35.36], [-3.95, 7.27, 35.36], [-3.0, 0.61, 33.04], [-0.18, 0.61, 33.04], [-3.0, 4.61, 30.73], [-3.95, 7.27, 30.73], [-2.73, 0.76, 28.7], [0.01, 0.5, 28.44], [-2.67, 5.0, 27.12], [-3.66, 7.45, 26.45]], "largest_force_eV_per_A": 0.032}, "run_times": ["structure search with the learned potential PET-MAD and D3 (102 atoms): 172 s on 16 vCPUs (AMD EPYC).", "r²SCAN+rVV10 potentials and edges of a bulk crystal in our DFT code, 2 runs (2 to 3 atoms): 4 to 5 s each on 16 vCPUs (AMD EPYC).", "HSE06 band edges of a bulk crystal in our DFT code, 2 runs (2 to 3 atoms): 5 to 9 s each on 16 vCPUs (AMD EPYC).", "r²SCAN+rVV10 relaxation of a slab in our DFT code, 3 runs (42 to 102 atoms): 23 to 198 s each on 16 vCPUs (Intel Xeon).", "r²SCAN+rVV10 single point of a slab in our DFT code, 3 runs (42 to 102 atoms): 19 to 355 s each on 16 vCPUs (AMD EPYC, Intel Xeon)."]}